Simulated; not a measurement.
{"formula": "LaRh2GeBi", "space_group": "P4/nmm", "property": "orbital make-up of the electronic states", "method": {"name": "r²SCAN, with Löwdin's projections of the states", "program": "our DFT code", "known_error": "In our tests on 61 crystals, our DFT code and VASP agreed within 0.05 eV on a centre and 1 point on a share nine times in ten, but another choice of orbitals often changes a share by 10 to 60% of itself, and typically moves a centre by 0.1 eV, or by 0.3 for an early metal's d and 0.7 for a metal's p."}, "notes": ["Our DFT code projects the states on free atoms' orbitals, made orthogonal by Löwdin's method, and our own script averages over energy, so counts and shares are approximate.", "A shell's centre is the mean energy of the middle 80% of its filled states, over all its element's atoms, and its marks are the means around their 10% and 90% points. Its count includes its share of the bonds, so a formally empty shell has one too.", "Energies are from the Fermi level, and states are counted down to −12 eV, or −17 for La 5d, Ge 4s, Ge 4p, Bi 6s and Bi 6p. A shell may have gaps between its marks, so its centre is a mean and needn't be a level. Weight in a distant band can pull a mark far out, and the centre too.", "Densities of states are of both spins, and are converged to about 5%, except beside narrow peaks and in dips. Those at the Fermi level are averaged over about 0.1 eV, so beside a steep edge they take in its tail.", "The rest of the states lies in shells that aren't named, such as most elements' outer s, or in no orbital, as between the atoms. Most metals' empty p shells aren't projected on, so their neighbours' counts and shares take in part of that weight.", "The d shell of La is wide enough to take in part of the neighbours' states, so its weight in the filled states and at the Fermi level can be too high.", "The f shell of La is empty in the free atom, so its count is mixed in from other states, and its weight in the filled states and at the Fermi level depends much on the projection.", "These states are calculated without spin–orbit coupling, which would split Bi 6p."], "values": {"filled_shells": {"La 5d": {"electrons_per_atom": 2.1, "centre_eV": -2.37, "lower_mark_eV": null, "upper_mark_eV": -0.3}, "La 4f": {"electrons_per_atom": 0.2, "centre_eV": -1.76, "lower_mark_eV": -4.8, "upper_mark_eV": -0.3}, "Rh 4d": {"electrons_per_atom": 8.4, "centre_eV": -2.51, "lower_mark_eV": -4.3, "upper_mark_eV": -1.1}, "Ge 4s": {"electrons_per_atom": 1.3, "centre_eV": -8.93, "lower_mark_eV": -10.2, "upper_mark_eV": -4.9}, "Ge 4p": {"electrons_per_atom": 2.7, "centre_eV": -3.08, "lower_mark_eV": -5.8, "upper_mark_eV": -0.5}, "Bi 6s": {"electrons_per_atom": 1.6, "centre_eV": -11.65, "lower_mark_eV": -12.0, "upper_mark_eV": -8.6}, "Bi 6p": {"electrons_per_atom": 3.2, "centre_eV": -3.63, "lower_mark_eV": -5.0, "upper_mark_eV": -1.0}}, "states_at_the_fermi_level_per_eV_per_atom": 0.53, "mean_states_per_eV_per_atom_in_ranges_from_the_fermi_level": {"−1.5 to 0 eV": 0.69, "−0.3 to 0 eV": 0.53, "0 to 0.3 eV": 0.64, "0 to 1.5 eV": 0.46}, "shares_at_the_fermi_level_percent": {"Rh 4d": 43, "La 5d": 24, "Bi 6p": 14, "Ge 4p": 12, "La 4f": 3, "Ge 4s": 1, "the rest": 4}, "states_at_the_fermi_level_per_eV_per_atom_of_its_element": {"La 5d": 0.63, "La 4f": 0.067, "Rh 4d": 0.57, "Ge 4s": 0.018, "Ge 4p": 0.31, "Bi 6s": 0.012, "Bi 6p": 0.36}}, "structure": {"origin_choice": 2, "cell": {"a": 4.436, "c": 10.686}, "sites": [["La", "2c", 0.25, 0.25, 0.2772], ["Rh", "2a", 0.75, 0.25, 0], ["Rh", "2c", 0.25, 0.25, 0.606], ["Ge", "2b", 0.75, 0.25, 0.5], ["Bi", "2c", 0.25, 0.25, 0.857]], "relaxed_in": "r²SCAN", "starting_structure": "a guess, made by putting other elements into a structure that a learned potential had relaxed, and scaling its cell"}, "ground_state": {"method": "r²SCAN", "program": "our DFT code", "energy_above_hull_meV_per_atom": 92, "magnetic_order": "none"}, "notes_on_the_results": {"notes": ["Part of La 5d lies far down, among the s bands, which pull its lower mark down to −7.6 eV, so that isn't given as a value.", "Within 1.5 eV of the Fermi level the density of states, per eV and atom and averaged over about 0.1 eV, is highest (0.82) at −0.40 eV. Within 1.5 eV of the Fermi level it is lowest (0.31) at the upper end of that range."]}, "run_times": {"this_property": ["Our DFT code, r²SCAN single point with density of states (10 atoms, 256 k-points, 1,350-point k-mesh for the density of states): 21 s on 16 vCPUs (AMD EPYC)."]}}